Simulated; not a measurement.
{"property": "how strain changes a point defect's energies", "host": "α-Al2O3", "formula": "Al2O3", "defect": "Mn on a site of Al", "symbol": "Mn_Al", "method": "Plane-wave PAW DFT, in a supercell of 190 sites with one k-point away from Γ, Gaussian smearing of 0.01 eV and no symmetry, at 0 K and without vibrations, dispersion or spin–orbit coupling. Each charge starts from its own lowest site, structure and spin, which a search of many sites, rebonded shapes and random moves had found in r²SCAN and HSE06, without strain. HSE06 relaxed the atoms to 0.005 eV/Å without strain, and to 0.01 at each strain of the series. DD-r²SCAN and r²SCAN each moved the atoms again, without strain. Each method has its own lattice and elastic constants, and its cutoff's middle is 510 eV in HSE06, 570 eV in DD-r²SCAN and 570 eV in r²SCAN. DD-r²SCAN is a dielectric-dependent global hybrid on r²SCAN, whose 32.2% of exact exchange is the inverse of r²SCAN's optical permittivity. G₀W₀ gives only the slope of the host's gap, on r²SCAN's orbitals and lattice and among 4×4×4 k-points. Each relaxed cell was searched for lower electronic states, with an open shell's net spin held. A strained one starts from the unstrained structure and magnetic order, so another form may come lower under strain. Dipoles come from the stress less the perfect supercell's, averaged over the defect's own symmetry. Charged formation energies have Kumagai and Oba's correction, with r²SCAN's static permittivity and its slope in the strain. Their dipoles take the band edge's own slope, in place of the program's estimated offset.", "known_error": "Against measurements, and as a share of their mean size, HSE06 missed the volumes of 12 dopants in Si, Ge, GaAs and diamond by 20% on average, the pressure shifts of 16 levels in Si, Ge, GaAs and InP by 19%, and the traceless dipoles of 6 defects in Si and diamond by 26%, with every clear sign right. Most of those levels' shifts are largely the band's own. No other host was checked, and so no oxide or nitride.", "definitions": "Strain and stress are positive in tension. The conventional cell's a lies along x and its b in the plane of x and y, and tensors are listed as xx, yy, zz, yz, xz and xy. The elastic dipole is minus the formation energy's slope in the strain, with the atoms' chemical potentials fixed. The relaxation volume is that energy's slope in the pressure, where 1 Å³ is 6.24 meV/GPa. It's the crystal's change of volume at a fixed number of sites. An atom's listed neighbours are only its nearest, and may leave out bonds that are over about a tenth longer. A charged defect's values depend on where its electrons go, and have the Fermi level tied to the valence band's top unless they name the conduction band. Where a strain splits either edge, dipoles and slopes take its mean, while the series takes the highest valence state and the lowest conduction one. Under biaxial strain the crystal is a film on the named plane with a free face, and under uniaxial stress a bar along the named direction with free sides, both by linear elasticity. Slopes are for the printed orientation under each equivalent plane or direction. The series takes at each sign the one that lowers the energy most, as if the defect could turn. Each charge is oriented and turned by itself, so the difference of two charges' printed slopes needn't be a level's. The values hold only for the printed form and its copies under the host's symmetry. Any form on an unlike site or along an unlike bond wasn't strained, though it can lie close in energy and have slopes of the other sign.", "notes": ["All the methods share a supercell and k-point that needn't have the host's symmetry. Where an unpaired electron has nearly equal orbitals to choose from, that can pick one or turn the dipole."], "host_crystal": {"space_group": "R-3c", "a_b_c_Å": {"HSE06": [4.753, 4.753, 12.98], "DD-r²SCAN": [4.719, 4.719, 12.89], "r²SCAN": [4.759, 4.759, 12.996]}, "volume_per_atom_Å3": {"HSE06": 8.46, "DD-r²SCAN": 8.29, "r²SCAN": 8.5}, "bulk_modulus_GPa": {"HSE06": 258, "DD-r²SCAN": 277, "r²SCAN": 255}, "elastic_constants_in_HSE06_GPa": {"C11": 500, "C12": 166, "C13": 121, "C14": 21, "C24": -21, "C33": 503, "C44": 150, "C56": 21, "C66": 167}, "band_gap_eV": {"HSE06": 8.17, "DD-r²SCAN": 10.51, "r²SCAN": 7.15}, "gap_under_pressure_meV_per_GPa": {"HSE06": 51.3, "DD-r²SCAN": 50.2, "r²SCAN": 49.6, "G₀W₀": 56.8}, "dipole_to_add_per_unit_charge_for_the_conduction_band_in_HSE06_eV": [17.6, 17.6, 5.3, 0.0, 0.0, 0.0]}, "states": [{"charge": 1, "net_spin_μB": 3, "structure_in_HSE06": {"point_group_within_0.04_Å": "3", "in_words": "One Mn has 6 O at 1.86 to 1.92 Å and 1 Al at 2.65 Å, and lies on a site of Al, which in the perfect crystal has 6 neighbours at a mean 1.91 Å. The largest moments, in μB, are 2.81 on Mn.", "nearest_atoms_Å": ["Mn 0.00 0.00 0.00", "O -0.73 1.46 0.89", "O -0.90 -1.37 0.89", "O 1.63 -0.10 0.89", "O 0.74 -1.25 -1.26", "O -1.45 -0.01 -1.26", "O 0.71 1.26 -1.26", "Al 0.00 0.00 -2.65"]}, "Bader_charges_and_volumes_in_HSE06": "Mn +2.07 e and 6.4 Å³; the perfect host's Al +2.59 e and 3.1 Å³; the perfect host's O -1.72 e and 12.0 Å³", "elastic_dipole_eV": {"HSE06": [-0.8, -0.8, 7.3, 0.0, 0.0, 0.0], "DD-r²SCAN": [-0.8, -0.8, 7.5, 0.0, 0.0, 0.0], "r²SCAN": [-0.5, -0.5, 7.7, 0.0, 0.0, 0.0]}, "relaxation_volume_Å3": {"HSE06": 1.3, "DD-r²SCAN": 1.3, "r²SCAN": 1.5}, "relaxation_volume_with_the_Fermi_level_at_the_conduction_band_Å3": {"HSE06": 9.5, "DD-r²SCAN": 9.3, "r²SCAN": 9.5}, "slopes_of_the_formation_energy": {"meV_per_%_of_biaxial_strain": {"(0 0 1)": {"HSE06": 52, "DD-r²SCAN": 52, "r²SCAN": 46}}, "meV_per_%_of_strain_under_uniaxial_stress": {"[1 0 0], [0 1 0], [1 1 0]": {"HSE06": 18, "DD-r²SCAN": 18, "r²SCAN": 16}}}}, {"charge": 0, "net_spin_μB": 4, "structure_in_HSE06": {"point_group_within_0.04_Å": "1", "in_words": "One Mn has 6 O at 1.87 to 2.07 Å and 1 Al at 2.67 Å, and lies on a site of Al, which in the perfect crystal has 6 neighbours at a mean 1.91 Å. The largest moments, in μB, are 3.59 on Mn.", "nearest_atoms_Å": ["Mn 0.00 0.00 0.00", "O 0.93 -1.39 0.84", "O -0.71 1.25 -1.31", "O 0.78 1.57 0.86", "O -1.76 -0.14 0.86", "O -0.77 -1.31 -1.40", "O 1.51 -0.04 -1.41", "Al 0.02 -0.04 -2.67"]}, "Bader_charges_and_volumes_in_HSE06": "Mn +1.88 e and 7.3 Å³", "elastic_dipole_eV": {"HSE06": [7.5, 5.9, 5.9, 2.2, -1.4, 2.1], "DD-r²SCAN": [7.7, 6.8, 6.3, 2.5, -1.0, 2.2], "r²SCAN": [7.4, 6.1, 5.9, 2.3, -1.2, 2.2]}, "relaxation_volume_Å3": {"HSE06": 4.0, "DD-r²SCAN": 4.0, "r²SCAN": 4.0}, "slopes_of_the_formation_energy": {"meV_per_%_of_biaxial_strain": {"(0 0 1)": {"HSE06": -106, "DD-r²SCAN": -115, "r²SCAN": -107}}, "meV_per_%_of_strain_under_uniaxial_stress": {"[1 0 0]": {"HSE06": -43, "DD-r²SCAN": -41, "r²SCAN": -42}, "[0 1 0]": {"HSE06": -8, "DD-r²SCAN": -13, "r²SCAN": -10}, "[1 1 0]": {"HSE06": -60, "DD-r²SCAN": -66, "r²SCAN": -62}}}}, {"charge": -1, "net_spin_μB": 5, "structure_in_HSE06": {"point_group_within_0.04_Å": "3", "in_words": "One Mn has 3 O at 1.98 Å, 3 O at 2.21 Å and 4 Al at 2.76 to 2.82 Å, and lies 0.18 Å from a site of Al, which in the perfect crystal has 6 neighbours at a mean 1.91 Å. The largest moments, in μB, are 4.43 on Mn.", "nearest_atoms_Å": ["Mn 0.00 0.00 0.00", "O 1.04 -1.54 0.70", "O 0.82 1.67 0.70", "O -1.85 -0.13 0.70", "O -0.79 -1.31 -1.60", "O 1.53 -0.03 -1.60", "O -0.74 1.34 -1.60", "Al 0.00 0.00 -2.76", "Al 2.37 -1.37 -0.68", "Al -2.37 -1.36 -0.68", "Al 0.00 2.73 -0.68"]}, "Bader_charges_and_volumes_in_HSE06": "Mn +1.51 e and 8.7 Å³", "elastic_dipole_eV": {"HSE06": [17.3, 17.3, 5.8, 0.0, 0.0, 0.0], "DD-r²SCAN": [18.5, 18.5, 6.4, 0.0, 0.0, 0.0], "r²SCAN": [16.9, 16.9, 5.2, 0.0, 0.0, 0.0]}, "relaxation_volume_Å3": {"HSE06": 8.2, "DD-r²SCAN": 8.2, "r²SCAN": 8.0}, "relaxation_volume_with_the_Fermi_level_at_the_conduction_band_Å3": {"HSE06": 0.0, "DD-r²SCAN": 0.2, "r²SCAN": 0.0}, "slopes_of_the_formation_energy": {"meV_per_%_of_biaxial_strain": {"(0 0 1)": {"HSE06": -318, "DD-r²SCAN": -339, "r²SCAN": -313}}, "meV_per_%_of_strain_under_uniaxial_stress": {"[1 0 0], [0 1 0], [1 1 0]": {"HSE06": -111, "DD-r²SCAN": -119, "r²SCAN": -110}}}}], "levels": [{"transition": "(+1/0)", "above_the_valence_band_eV": {"HSE06": 2.7, "DD-r²SCAN": 3.36, "r²SCAN": 2.48}, "growth_of_its_distance_from_the_valence_band_meV_per_GPa": {"HSE06": 17, "DD-r²SCAN": 17, "r²SCAN": 16}, "growth_of_its_distance_from_the_conduction_band_meV_per_GPa": {"HSE06": 34, "DD-r²SCAN": 33, "r²SCAN": 34}}, {"transition": "(0/-1)", "above_the_valence_band_eV": {"HSE06": 3.88, "DD-r²SCAN": 4.74, "r²SCAN": 3.43}, "growth_of_its_distance_from_the_valence_band_meV_per_GPa": {"HSE06": 26, "DD-r²SCAN": 26, "r²SCAN": 25}, "growth_of_its_distance_from_the_conduction_band_meV_per_GPa": {"HSE06": 25, "DD-r²SCAN": 24, "r²SCAN": 25}}], "agreement_of_the_methods": "Each of the defect's volumes and slopes has 3 methods. Of the 16 that aren't close to zero, they agree on every sign, and their range is a median 8% of the largest size. They agree on the order of the charges' volumes.", "series_in_HSE06": {"hydrostatic_pressure": {"volume_change_%": [-1.5, 0.0, 1.5], "pressure_GPa": [3.99, 0.0, -3.74], "band_gap_eV": [8.369, 8.17, 7.973], "charge_+1": {"change_in_formation_energy_meV": [33, 0, -31], "the_same_at_the_conduction_band_meV": [232, 0, -228], "mean_distance_from_Mn_to_its_6_nearest_O_Å": [1.883, 1.89, 1.898]}, "charge_0": {"change_in_formation_energy_meV": [98, 0, -94], "mean_distance_from_Mn_to_its_6_nearest_O_Å": [1.97, 1.979, 1.988]}, "charge_-1": {"change_in_formation_energy_meV": [199, 0, -196], "mean_distance_from_Mn_to_its_6_nearest_O_Å": [2.086, 2.097, 2.108]}, "(+1/0)_above_the_valence_band_eV": [2.765, 2.7, 2.636], "(0/-1)_above_the_valence_band_eV": [3.987, 3.885, 3.783]}, "biaxial_strain_on_(0 0 1)": {"strain_%": [-2.0, -1.0, 0.0, 1.0, 2.0], "stress_GPa": [-13.01, -6.29, 0.0, 5.88, 11.37], "volume_change_per_unit_strain": 1.52, "band_gap_eV": [8.594, 8.408, 8.17, 7.843, 7.519], "rise_of_the_valence_top_beyond_its_mean_slope_meV": [222, 88, 0, -2, -6], "charge_+1": {"change_in_formation_energy_meV": [116, 35, 0, 49, 94], "the_same_at_the_conduction_band_meV": [540, 273, 0, -278, -557], "mean_distance_from_Mn_to_its_6_nearest_O_Å": [1.874, 1.882, 1.89, 1.899, 1.907]}, "charge_0": {"change_in_formation_energy_meV": [211, 106, 0, -113, -218], "mean_distance_from_Mn_to_its_6_nearest_O_Å": [1.959, 1.969, 1.979, 1.989, 2.0]}, "charge_-1": {"change_in_formation_energy_meV": [414, 230, 0, -316, -627], "mean_distance_from_Mn_to_its_6_nearest_O_Å": [2.069, 2.083, 2.097, 2.111, 2.125]}, "(+1/0)_above_the_valence_band_eV": [2.796, 2.771, 2.7, 2.538, 2.388], "(0/-1)_above_the_valence_band_eV": [4.088, 4.01, 3.885, 3.682, 3.476]}, "uniaxial_stress_along_[1 0 0]_unless_another_is_named": {"strain_%": [-1.0, 0.0, 1.0], "stress_GPa": [-4.3, 0.0, 4.23], "volume_change_per_unit_strain": 0.53, "band_gap_eV": [8.242, 8.17, 8.053], "rise_of_the_valence_top_beyond_its_mean_slope_meV": [40, 0, 0], "charge_+1": {"change_in_formation_energy_meV": [22, 0, 18], "the_same_at_the_conduction_band_meV": [94, 0, -99], "mean_distance_from_Mn_to_its_6_nearest_O_Å": [1.887, 1.89, 1.893]}, "charge_0": {"direction": ["[0 1 0]", null, "[1 1 0]"], "change_in_formation_energy_meV": [1, 0, -76], "mean_distance_from_Mn_to_its_6_nearest_O_Å": [1.976, 1.979, 1.983]}, "charge_-1": {"change_in_formation_energy_meV": [70, 0, -113], "mean_distance_from_Mn_to_its_6_nearest_O_Å": [2.092, 2.097, 2.102]}, "(+1/0)_above_the_valence_band_eV": [2.679, 2.7, 2.606], "(0/-1)_above_the_valence_band_eV": [3.954, 3.885, 3.849]}}, "run_times": ["HSE06 relaxation and search for lower states of the perfect supercell, in the DFT code (190 atoms): 35 s on one H200.", "HSE06 relaxation and search for lower states, in the DFT code, 4 runs (190 atoms): 23 to 31 s each on one H200.", "HSE06 relaxations and searches for lower states under strain of the perfect supercell, in the DFT code (190 atoms): 43 s on one H100.", "HSE06 relaxations and searches for lower states under strain of the perfect supercell, in the DFT code, 4 runs (190 atoms): 38 to 74 s each on one H200.", "HSE06 relaxations and searches for lower states under strain, in the DFT code, 3 runs (190 atoms): 131 to 210 s each on one H200.", "DD-r²SCAN relaxation and search for lower states of the perfect supercell, in the DFT code (190 atoms): 36 s on one H200.", "DD-r²SCAN relaxation and search for lower states, in the DFT code, 3 runs (190 atoms): 33 to 50 s each on one H200.", "r²SCAN relaxation and search for lower states of the perfect supercell, in the DFT code (190 atoms): 118 s on 8 vCPUs (AMD EPYC).", "r²SCAN relaxation and search for lower states, in the DFT code, 3 runs (190 atoms): 141 to 227 s each on 8 vCPUs (AMD EPYC)."]}